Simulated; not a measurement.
{"series": "180° walls in monolayers of SnS's type, with Sn and Se above, Sn and X below", "what_changes": "the element X", "about": "These values are gathered from the members' own records, and the series may have further members that aren't given here. A pair of members is compared in the methods that have both. The methods disagree on it if two put it in opposite orders, each by more than any stated margin, and it's otherwise too close to tell if one is within that margin. Signs are counted likewise. A percentage is null where the mean size is within the margin. Agreement between methods doesn't show that they're right.", "quantities": [{"quantity": "the lower wall's energy in the wider stripes, in meV/Å", "methods_and_checks": ["Plane-wave PAW DFT in VASP, for free-standing layers with static nuclei, each in its method's own structure. Each layer's type of structure is assumed, and it may never have been made in that form. These walls weren't checked against measurements."], "members": [{"member": "SnSe", "r²SCAN+rVV10": 46.54}, {"member": "Sn₂SeTe (Sn and Se above, Sn and Te below)", "note": "Its own record lists a doubt.", "r²SCAN+rVV10": 42.16, "PBEsol": 9.65, "LDA": 8.82}]}]}